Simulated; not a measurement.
{"formula": "Ba3LaInSe6", "space_group": "R-3c", "property": "orbital make-up of the electronic states", "method": {"name": "r²SCAN+rVV10, with Löwdin's projections of the states", "program": "our DFT code", "known_error": "In our tests on 61 crystals, our DFT code and VASP agreed within 0.05 eV on a centre and 1 point on a share nine times in ten, but another choice of orbitals often changes a share by 10 to 60% of itself, and typically moves a centre by 0.1 eV, or by 0.3 for an early metal's d and 0.7 for a metal's p."}, "notes": ["Our DFT code projects the states on free atoms' orbitals, made orthogonal by Löwdin's method, and our own script averages over energy, so counts and shares are approximate.", "A shell's centre is the mean energy of the middle 80% of its filled states, over all its element's atoms, and its marks are the means around their 10% and 90% points. Its count includes its share of the bonds, so a formally empty shell has one too.", "Energies are from the valence-band top, and states are counted down to −12 eV, or −17 for Ba 5p, La 5d, In 5s, In 5p and Se 4p. A shell may have gaps between its marks, so its centre is a mean and needn't be a level. Weight in a distant band can pull a mark far out, and the centre too.", "The shares of the highest filled and the lowest empty state are means over any states that are degenerate with them. Those within 0.3 eV can differ, since a flatter band nearby can outweigh that state.", "The rest of the states lies in shells that aren't named, such as most elements' outer s, or in no orbital, as between the atoms. Most metals' empty p shells aren't projected on, so their neighbours' counts and shares take in part of that weight.", "The empty d shell of Ba is projected on for the shares, and not for the counts.", "The d shells of Ba and La are wide enough to take in part of the neighbours' states, so their weight in the filled states can be too high.", "The f shell of La is empty in the free atom, so its count is mixed in from other states, and its weight in the filled states depends much on the projection.", "These states are calculated without spin–orbit coupling, which would split Ba 5p, In 5p and Se 4p.", "The remaining notes are on the crystal's structure and ground state.", "The gap in r²SCAN+rVV10 is typically 20 to 30% too narrow, by our tests."], "values": {"filled_shells": {"Ba 5p": {"electrons_per_atom": 6.0, "centre_eV": -12.24, "lower_mark_eV": -12.8, "upper_mark_eV": -11.1}, "La 5d": {"electrons_per_atom": 1.8, "centre_eV": null, "lower_mark_eV": null, "upper_mark_eV": -0.7}, "La 4f": {"electrons_per_atom": 0.2, "centre_eV": -0.86, "lower_mark_eV": -3.5, "upper_mark_eV": -0.2}, "In 5s": {"electrons_per_atom": 1.0, "centre_eV": -5.59, "lower_mark_eV": -11.9, "upper_mark_eV": -4.7}, "In 5p": {"electrons_per_atom": 1.7, "centre_eV": null, "lower_mark_eV": null, "upper_mark_eV": -1.7}, "Se 4p": {"electrons_per_atom": 5.0, "centre_eV": -1.37, "lower_mark_eV": -3.1, "upper_mark_eV": -0.3}}, "shares_within_0.3_eV_of_the_valence_band_top_percent": {"Se 4p": 90, "Ba 5d": 5, "La 4f": 1, "La 5d": 1, "the rest": 3}, "shares_within_0.3_eV_of_the_conduction_band_bottom_percent": {"In 5s": 41, "Se 4p": 21, "Ba 5d": 12, "La 5d": 7, "the rest": 19}, "shares_of_the_highest_filled_state_percent": {"Se 4p": 94, "Ba 5d": 3, "La 5d": 1, "the rest": 3}, "shares_of_the_lowest_empty_state_percent": {"In 5s": 41, "Se 4p": 15, "Ba 5d": 10, "La 5d": 6, "the rest": 28}}, "structure": {"cell": {"a": 12.593, "c": 14.663}, "sites": [["Ba", "18e", 0.3829, 0, 0.25], ["La", "6a", 0, 0, 0.25], ["In", "6b", 0, 0, 0], ["Se", "36f", 0.0302, 0.1902, 0.3872]], "relaxed_in": "r²SCAN+rVV10", "starting_structure": "a guess, made by putting other elements into another crystal's structure, and relaxing or resizing it with learned potentials"}, "ground_state": {"method": "r²SCAN+rVV10", "program": "our DFT code", "energy_above_hull_meV_per_atom": 0, "magnetic_order": "none"}, "notes_on_the_results": {"notes": ["Part of La 5d lies far down, among the s bands, which pull its lower mark down to −11.1 eV, and can pull its centre too, which comes out at −2.73 eV, so neither is given as a value.", "Part of In 5p lies far down, among the s bands, which pull its lower mark down to −12.6 eV, and can pull its centre too, which comes out at −5.50 eV, so neither is given as a value.", "The highest energy at which Ba 5p holds most of the states is −11.86 eV, with no empty range between that and the next filled states."]}, "run_times": {"this_property": ["Our DFT code, r²SCAN+rVV10 single point with density of states, 2 runs (22 atoms, 3×3×3 k-mesh, 7×7×7 k-mesh for the density of states): 53 to 64 s each on 16 vCPUs (AMD EPYC).", "Of these, the runs added for the analysis of the shells (methods run: r²SCAN+rVV10) used 17 vCPU-minutes.", "Of these, the runs added for the analysis of the band edges (methods run: r²SCAN+rVV10) used 14 vCPU-minutes.", "A calculation may also rest on runs that weren't added for it."]}}